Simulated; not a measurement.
{"material": "I-42d CdSiAs₂(110) on P6₃mc CdS(10-10)", "family": "junctions of semiconductors and insulators", "design": {"substrate": "CdS", "film": "CdSiAs2", "fit": 1}, "method": "One abrupt interface between two stoichiometric slabs in vacuum, at 0 K, with the film strained to the substrate. Indices are on the axes of each space group's standard setting. Each crystal was relaxed beforehand in r²SCAN+rVV10 in VASP. The learned potential PET-MAD ranked its faces and endings, and with D3 chose the arrangement, and but for magnetic metals and some other magnets set the film's thinning and inner displacements and each slab's far face, which DFT holds as they are. r²SCAN+rVV10 in our DFT code (PAW, 480 eV, dipole correction) relaxed up to 6 Å on each side of the interface, and the same atoms of each slab alone, for up to three pairs of endings. The values are those of the pair with the highest work of separation less the cost of its two cuts, which is the potential's less what the bare slabs gain in DFT. Band edges are those of the unstrained bulk crystals in HSE06, plus any spin–orbit shift from r²SCAN in VASP, lined up by the atoms' potentials in each slab's middle, and followed to the interface along any field there.", "check_against_measurements": {"summary": "The valence offsets were compared with published measurements on 103 pairs, whatever face was measured, and the conduction offsets on 40, many of them derived from measured gaps. They were 0.91 and 0.93 eV off (root mean square). Half of the valence offsets were within 0.38 eV, but 19 missed by over 1 eV, and the worst by 3.9 eV. Sorted afterwards, those with a face that is said to be made neutral by a partly filled plane, or with a warning of a field, did no better than predicting no change, and those with a gap of over 6 eV were about 1.2 eV off. The work and the dipole are unchecked. About a fifth of the library was added after this comparison: most of its magnets, ordered alloys and semimetals, every crystal of over 24 atoms, and those with Pr, Nd or a noble gas.", "properties": {"valence offset": {"bar": "missed, with a mean error in a change of 0.92 eV, against a bar of 0.35 and 1.76 for predicting no change", "least_change_taken_as_resolved": "0.95 eV"}, "conduction offset": {"bar": "missed, with a mean error in a change of 0.70 eV, against a bar of 0.35 and 1.42 for predicting no change", "least_change_taken_as_resolved": "0.95 eV"}}}, "known_limit": "Our DFT code often warns that a k-mesh, which is shifted off Γ, lacks the crystal's symmetry. For 107 bulk crystals with that warning, the HSE06 gaps were within 0.1 eV of VASP's. Its effect on the slabs is untested.", "warnings": ["Nothing tests how far the two crystals would react in time, or whether this interface could be grown. Other faces, endings or oxygen contents can give very different values."], "caution": "Some of these results are doubtful; see the notes after them.", "substrate": {"formula": "CdS", "space_group": "P6_3mc", "lattice_lengths_A": [4.149, 4.149, 6.761], "face": "(10-10)", "cells_in_the_ending": 1, "outer_planes_before_relaxing": "CdS, CdS at 1.2 Å", "on_the_relaxed_bare_face": "each element's outermost atom lies at a depth of 0.0 Å for S and 0.8 Å for Cd", "hse06_gap_eV": 2.19, "r2scan_rvv10_gap_without_spin_orbit_coupling_eV": 1.59, "spin_orbit_coupling_included": true, "bare_ionisation_energy_eV": 6.74, "bare_electron_affinity_eV": 4.55}, "film": {"formula": "CdSiAs2", "space_group": "I-42d", "lattice_lengths_A": [5.9, 5.9, 10.918], "face": "(110)", "cells_in_the_ending": 1, "outer_planes_before_relaxing": "CdSiAs, As at 0.3 Å, CdSiAs at 2.2 Å, As at 2.4 Å", "on_the_relaxed_bare_face": "each element's outermost atom lies at a depth of 0.0 Å for As, 0.8 Å for Cd and 1.0 Å for Si", "note": "The lattice lengths are the unstrained crystal's, and the bare levels the strained film's.", "hse06_gap_eV": 1.45, "r2scan_rvv10_gap_without_spin_orbit_coupling_eV": 1.13, "spin_orbit_coupling_included": true, "bare_ionisation_energy_eV": 5.36, "bare_electron_affinity_eV": 3.91}, "fit": "3 cells of CdSiAs₂(110) on 5 of CdS(10-10), with [001] along [2-423], in 140.3 Å² and 252 atoms; the film is strained by +4.7% and −2.0% in the plane and −0.2% along its normal", "values": {"valence_offset_eV": 1.16, "conduction_offset_eV": 0.42, "work_of_separation_J_per_m2": 0.54, "shortest_distance_across_A": 2.31, "interface_dipole_eV": -0.22, "alignment": "staggered (type II), with the lower conduction edge in CdS and the higher valence edge in CdSiAs₂"}, "standard_errors": {}, "definitions": {"valence_offset_eV": "The film's valence edge less the substrate's.", "conduction_offset_eV": "The film's conduction edge less the substrate's.", "work_of_separation_J_per_m2": "The energy to part the interface into two relaxed slabs, with the film still strained.", "shortest_distance_across_A": "The shortest distance between an atom of the substrate and one of the film.", "interface_dipole_eV": "How far joining raises the film's levels against the substrate's, from where a common vacuum level puts them."}, "search": ["the learned potential PET-MAD, with D3's dispersion, relaxed 32 placings, and has a work of separation of 0.57 J/m² for this one", "CdS ends, before relaxing and in one cell of its face, in CdS, CdS at 1.2 Å", "CdSiAs₂ ends, before relaxing and in one cell of its face, in CdSiAs, As at 0.3 Å, CdSiAs at 2.2 Å, As at 2.4 Å"], "other_endings": [], "bonding": "shortest distance across 2.31 Å (As–S, the film's atom first); contacts within 1.17 times their covalent radii and 0.7 Å of both atoms' shortest: As–S 1.4 per nm² at 2.31–2.38 Å, Si–Cd 1.4 per nm² at 2.50–2.60 Å, Cd–S 2.1 per nm² at 2.51–2.68 Å, As–Cd 2.1 per nm² at 2.57–2.67 Å", "structure": {"cell_A": [[-8.298, 6.761, 0.0], [-4.149, -13.522, 0.0], [0.0, 0.0, 57.6]], "symbols": "Cd S Cd S Cd S Cd S Cd S Cd S Cd S Cd S Cd S Cd S Cd S Cd S Cd S Cd S Cd S Cd S Cd S Cd S Cd S Cd S Cd S Cd S Cd S Cd S Cd S Cd S Cd S Cd S Cd S Cd S Cd S Cd S Cd S Cd S Cd S Cd S Cd S Cd S Cd S Cd S Cd S Cd S Cd S Cd S Cd S Cd S Cd S Cd S Cd S Cd S Cd S Cd S Cd S Cd S Cd S Cd S Cd S Cd S Cd S Cd S As Cd Si As As Cd Si As As Cd Si As As Cd Si As As Cd Si As As Cd Si As As Cd Si As As Cd Si As As Cd Si As As Cd Si As As Cd Si As As Cd Si As As Cd Si As As Cd Si As As Cd Si As As Cd Si As As Cd Si As As Cd Si As As Cd Si As As Cd Si As As Cd Si As As Cd Si As As Cd Si As As Cd Si As As Cd Si As As Cd Si As As Cd Si As As Cd Si As As Cd Si As As Cd Si As As Cd Si As As Cd Si As As Cd Si As", "substrate_atoms": 120, "positions_from_the_learned_potential_A": [[-6.22, -7.22, 8.05], [-6.22, -2.74, 7.29], [-8.3, -3.4, 8.53], [-8.3, -5.99, 8.68], [-4.15, -6.81, 11.1], [-4.15, -2.58, 11.0], [-6.22, -3.38, 12.23], [-6.22, -5.92, 12.23], [-6.22, -6.76, 14.62], [-6.22, -2.54, 14.62], [-8.3, -3.38, 15.82], [-8.3, -5.92, 15.82], [-4.15, -6.76, 18.21], [-4.15, -2.54, 18.21], [-6.22, -3.38, 19.41], [-6.22, -5.92, 19.41], [-6.22, -6.76, 21.81], [-6.22, -2.54, 21.81], [-8.28, -3.28, 23.05], [-8.3, -5.82, 22.84], [-4.26, -6.78, 25.48], [-4.19, -2.5, 25.27], [-6.09, -3.34, 26.8], [-6.43, -5.91, 26.47], [-6.22, -0.46, 8.05], [-6.22, 4.02, 7.29], [-8.3, 3.36, 8.53], [-8.3, 0.77, 8.68], [-4.15, -0.05, 11.1], [-8.3, -9.35, 11.0], [-6.22, 3.38, 12.23], [-6.22, 0.84, 12.23], [-6.22, 0.0, 14.62], [-6.22, 4.22, 14.62], [-8.3, 3.38, 15.82], [-8.3, 0.84, 15.82], [-4.15, 0.0, 18.21], [-8.3, -9.3, 18.21], [-6.22, 3.38, 19.41], [-6.22, 0.84, 19.41], [-6.22, 0.0, 21.81], [-6.22, 4.22, 21.81], [-8.29, 3.32, 22.94], [-8.27, 0.79, 23.08], [-4.11, -0.0, 25.51], [-8.38, -9.3, 25.22], [-6.37, 3.86, 26.56], [-6.16, 0.89, 26.95], [-10.37, -0.46, 8.05], [-2.07, -2.74, 7.29], [-4.15, -3.4, 8.53], [-4.15, -5.99, 8.68], [-8.3, -0.05, 11.1], [-8.3, 4.18, 11.0], [-2.07, -3.38, 12.23], [-2.07, -5.92, 12.23], [-2.07, -6.76, 14.62], [-2.07, -2.54, 14.62], [-4.15, -3.38, 15.82], [-4.15, -5.92, 15.82], [-8.3, 0.0, 18.21], [-8.3, 4.22, 18.21], [-2.07, -3.38, 19.41], [-2.07, -5.92, 19.41], [-2.07, -6.76, 21.81], [-2.07, -2.54, 21.81], [-4.16, -3.43, 22.95], [-4.15, -5.97, 23.04], [-8.19, -0.01, 25.54], [-8.4, 4.32, 25.25], [-2.1, -3.3, 26.5], [-2.05, -5.85, 26.41], [-2.07, -0.46, 8.05], [-6.22, -9.5, 7.29], [-4.15, 3.36, 8.53], [-4.15, 0.77, 8.68], [-8.3, 6.71, 11.1], [-4.15, -9.35, 11.0], [-6.22, -10.14, 12.23], [-2.07, 0.84, 12.23], [-2.07, 0.0, 14.62], [-6.22, -9.3, 14.62], [-8.3, -10.14, 15.82], [-4.15, 0.84, 15.82], [-4.15, -13.52, 18.21], [-4.15, -9.3, 18.21], [-6.22, -10.14, 19.41], [-2.07, 0.84, 19.41], [-2.07, 0.0, 21.81], [-6.22, -9.3, 21.81], [-4.15, 3.3, 22.9], [-4.16, 0.78, 23.06], [-4.12, -13.37, 25.38], [-4.18, -9.35, 25.58], [-6.43, -10.05, 26.65], [-2.08, 0.93, 26.62], [-10.37, -7.22, 8.05], [-10.37, -2.74, 7.29], [-4.15, -10.16, 8.53], [-4.15, -12.75, 8.68], [-8.3, -6.81, 11.1], [-8.3, -2.58, 11.0], [-10.37, -3.38, 12.23], [-10.37, -5.92, 12.23], [-10.37, -6.76, 14.62], [-10.37, -2.54, 14.62], [-4.15, -10.14, 15.82], [-4.15, -12.68, 15.82], [-8.3, -6.76, 18.21], [-8.3, -2.54, 18.21], [-10.37, -3.38, 19.41], [-10.37, -5.92, 19.41], [-10.37, -6.76, 21.81], [-10.37, -2.54, 21.81], [-4.16, -10.06, 23.1], [-4.16, -12.62, 22.96], [-8.41, -6.76, 25.16], [-8.15, -2.54, 25.46], [-10.25, -3.6, 26.51], [-10.31, -6.09, 26.61], [-7.6, -8.98, 50.31], [-5.73, 3.41, 49.47], [-8.67, -0.18, 49.4], [-6.51, 0.75, 49.85], [-3.16, 1.03, 47.98], [-6.84, -9.79, 47.84], [-10.96, -6.53, 47.82], [-7.09, 4.62, 47.57], [-6.39, 1.25, 45.87], [-8.91, 0.3, 45.69], [-6.13, 3.62, 45.67], [-8.01, -9.14, 45.53], [-7.32, 4.38, 43.79], [-5.46, 0.28, 43.62], [-1.3, -3.12, 43.62], [-2.95, 1.27, 43.44], [-7.79, -8.86, 41.71], [-6.15, 3.66, 41.53], [-8.9, 0.27, 41.53], [-6.63, 1.01, 41.36], [-3.17, 1.0, 39.63], [-1.31, -3.1, 39.46], [-5.44, 0.26, 39.45], [-7.1, 4.65, 39.28], [-6.41, 1.28, 37.55], [-8.92, 0.28, 37.37], [-6.13, 3.65, 37.37], [-8.01, -9.14, 37.2], [-7.32, 4.38, 35.47], [-5.46, 0.28, 35.3], [-1.3, -3.12, 35.29], [-2.95, 1.27, 35.12], [-7.88, -8.82, 33.47], [-6.23, 3.66, 33.15], [-8.85, 0.25, 33.22], [-6.59, 0.98, 32.96], [-3.2, 0.96, 31.27], [-6.93, -9.92, 31.31], [-5.47, 0.2, 30.98], [-7.0, 4.67, 30.84], [-6.61, 1.46, 29.19], [-2.23, -6.65, 28.77], [-5.75, 3.75, 29.01], [-7.61, -9.3, 28.93], [-8.98, -2.22, 50.31], [-11.26, -3.35, 49.47], [-1.76, -0.18, 49.4], [-12.04, -6.01, 49.85], [-8.69, -5.73, 47.98], [-8.22, -3.03, 47.84], [-4.05, -6.53, 47.82], [-4.32, -8.9, 47.57], [-11.92, -5.51, 45.87], [-1.99, 0.3, 45.69], [-3.36, -9.9, 45.67], [-9.4, -2.38, 45.53], [-4.56, -9.14, 43.79], [-10.99, -6.48, 43.62], [-6.83, -9.88, 43.62], [-8.49, -5.49, 43.44], [-9.18, -2.1, 41.71], [-3.38, -9.86, 41.53], [-1.98, 0.27, 41.53], [-3.86, -12.52, 41.36], [-8.71, -5.76, 39.63], [-6.84, -9.86, 39.46], [-10.98, -6.5, 39.45], [-4.34, -8.87, 39.28], [-11.94, -5.48, 37.55], [-2.0, 0.28, 37.37], [-3.37, -9.87, 37.37], [-9.39, -2.38, 37.2], [-4.56, -9.14, 35.47], [-10.99, -6.48, 35.3], [-6.83, -9.88, 35.29], [-8.49, -5.49, 35.12], [-9.16, -2.12, 33.39], [-3.34, -9.97, 33.3], [-1.99, 0.24, 33.19], [-12.14, -5.82, 33.06], [-8.62, -5.79, 31.14], [-8.27, -3.09, 31.05], [-10.93, -6.49, 31.11], [-4.48, -8.75, 31.24], [-12.02, -5.43, 29.32], [-2.06, 0.12, 29.03], [-3.21, -10.0, 29.8], [-9.66, -2.38, 28.85], [-2.07, -2.22, 50.31], [-4.35, -3.35, 49.47], [-7.29, -6.94, 49.4], [-5.13, -6.01, 49.85], [-1.78, -5.73, 47.98], [-1.31, -3.03, 47.84], [-5.43, 0.23, 47.82], [-5.71, -2.14, 47.57], [-5.0, -5.51, 45.87], [-7.53, -6.46, 45.69], [-4.75, -3.14, 45.67], [-2.48, -2.38, 45.53], [-5.94, -2.38, 43.79], [-4.08, -6.48, 43.62], [-8.21, -3.12, 43.62], [-9.87, 1.27, 43.44], [-2.26, -2.1, 41.71], [-4.77, -3.1, 41.53], [-7.52, -6.49, 41.53], [-5.24, -5.76, 41.36], [-1.79, -5.76, 39.63], [-8.23, -3.1, 39.46], [-4.06, -6.5, 39.45], [-5.72, -2.11, 39.28], [-5.03, -5.48, 37.55], [-7.53, -6.48, 37.37], [-4.75, -3.11, 37.37], [-2.48, -2.38, 37.2], [-5.94, -2.38, 35.47], [-4.08, -6.48, 35.3], [-8.21, -3.12, 35.29], [-9.87, 1.27, 35.12], [-2.2, -2.13, 33.34], [-4.74, -2.99, 33.18], [-7.57, -6.46, 33.16], [-5.33, -5.64, 33.2], [-10.05, 0.98, 31.34], [-1.22, -3.13, 31.04], [-4.03, -6.39, 31.43], [-5.78, -2.16, 30.92], [-4.72, -5.6, 29.37], [-7.12, -6.74, 28.88], [-4.74, -3.19, 29.04], [-2.52, -2.46, 28.91]], "relaxed_positions_A": [[-6.22, -7.22, 8.05], [-6.22, -2.74, 7.29], [-8.3, -3.4, 8.53], [-8.3, -5.99, 8.68], [-4.15, -6.81, 11.1], [-4.15, -2.58, 11.0], [-6.22, -3.38, 12.23], [-6.22, -5.92, 12.23], [-6.22, -6.76, 14.62], [-6.22, -2.54, 14.62], [-8.3, -3.38, 15.82], [-8.3, -5.92, 15.82], [-4.15, -6.76, 18.21], [-4.15, -2.54, 18.21], [-6.22, -3.38, 19.41], [-6.22, -5.92, 19.41], [-6.22, -6.76, 21.81], [-6.22, -2.54, 21.81], [-8.28, -3.28, 23.02], [-8.33, -5.83, 22.89], [-4.29, -6.75, 25.52], [-4.23, -2.53, 25.26], [-6.12, -3.29, 26.87], [-6.47, -5.9, 26.54], [-6.22, -0.46, 8.05], [-6.22, 4.02, 7.29], [-8.3, 3.36, 8.53], [-8.3, 0.77, 8.68], [-4.15, -0.05, 11.1], [-8.3, -9.35, 11.0], [-6.22, 3.38, 12.23], [-6.22, 0.84, 12.23], [-6.22, 0.0, 14.62], [-6.22, 4.22, 14.62], [-8.3, 3.38, 15.82], [-8.3, 0.84, 15.82], [-4.15, 0.0, 18.21], [-8.3, -9.3, 18.21], [-6.22, 3.38, 19.41], [-6.22, 0.84, 19.41], [-6.22, 0.0, 21.81], [-6.22, 4.22, 21.81], [-8.29, 3.33, 22.94], [-8.27, 0.8, 23.07], [-4.17, -0.04, 25.49], [-8.48, -9.36, 25.23], [-6.48, 3.68, 26.61], [-6.19, 0.85, 26.95], [-10.37, -0.46, 8.05], [-2.07, -2.74, 7.29], [-4.15, -3.4, 8.53], [-4.15, -5.99, 8.68], [-8.3, -0.05, 11.1], [-8.3, 4.18, 11.0], [-2.07, -3.38, 12.23], [-2.07, -5.92, 12.23], [-2.07, -6.76, 14.62], [-2.07, -2.54, 14.62], [-4.15, -3.38, 15.82], [-4.15, -5.92, 15.82], [-8.3, 0.0, 18.21], [-8.3, 4.22, 18.21], [-2.07, -3.38, 19.41], [-2.07, -5.92, 19.41], [-2.07, -6.76, 21.81], [-2.07, -2.54, 21.81], [-4.16, -3.44, 22.94], [-4.16, -5.98, 23.05], [-8.19, -0.05, 25.5], [-8.4, 4.38, 25.24], [-2.12, -3.32, 26.44], [-2.05, -5.88, 26.36], [-2.07, -0.46, 8.05], [-6.22, -9.5, 7.29], [-4.15, 3.36, 8.53], [-4.15, 0.77, 8.68], [-8.3, 6.71, 11.1], [-4.15, -9.35, 11.0], [-6.22, -10.14, 12.23], [-2.07, 0.84, 12.23], [-2.07, 0.0, 14.62], [-6.22, -9.3, 14.62], [-8.3, -10.14, 15.82], [-4.15, 0.84, 15.82], [-4.15, -13.52, 18.21], [-4.15, -9.3, 18.21], [-6.22, -10.14, 19.41], [-2.07, 0.84, 19.41], [-2.07, 0.0, 21.81], [-6.22, -9.3, 21.81], [-4.15, 3.28, 22.89], [-4.16, 0.78, 23.06], [-4.19, -13.36, 25.53], [-4.24, -9.33, 25.56], [-6.47, -10.04, 26.71], [-2.17, 0.95, 26.62], [-10.37, -7.22, 8.05], [-10.37, -2.74, 7.29], [-4.15, -10.16, 8.53], [-4.15, -12.75, 8.68], [-8.3, -6.81, 11.1], [-8.3, -2.58, 11.0], [-10.37, -3.38, 12.23], [-10.37, -5.92, 12.23], [-10.37, -6.76, 14.62], [-10.37, -2.54, 14.62], [-4.15, -10.14, 15.82], [-4.15, -12.68, 15.82], [-8.3, -6.76, 18.21], [-8.3, -2.54, 18.21], [-10.37, -3.38, 19.41], [-10.37, -5.92, 19.41], [-10.37, -6.76, 21.81], [-10.37, -2.54, 21.81], [-4.16, -10.08, 23.09], [-4.13, -12.64, 23.08], [-8.07, -6.96, 25.07], [-8.17, -2.59, 25.43], [-10.32, -3.39, 26.55], [-10.69, -5.87, 27.32], [-7.51, -9.0, 50.28], [-5.65, 3.4, 49.45], [-8.58, -0.19, 49.37], [-6.42, 0.73, 49.83], [-3.07, 1.02, 47.96], [-6.75, -9.8, 47.82], [-10.88, -6.55, 47.79], [-7.0, 4.61, 47.54], [-6.3, 1.23, 45.85], [-8.82, 0.29, 45.67], [-6.04, 3.6, 45.65], [-7.93, -9.15, 45.51], [-7.24, 4.37, 43.76], [-5.37, 0.26, 43.59], [-1.21, -3.14, 43.59], [-2.87, 1.26, 43.42], [-7.71, -8.88, 41.68], [-6.06, 3.64, 41.51], [-8.81, 0.25, 41.51], [-6.54, 0.99, 41.34], [-3.09, 0.99, 39.6], [-1.22, -3.12, 39.43], [-5.36, 0.24, 39.43], [-7.02, 4.64, 39.26], [-6.32, 1.26, 37.52], [-8.83, 0.26, 37.35], [-6.05, 3.63, 37.35], [-7.92, -9.15, 37.18], [-7.24, 4.37, 35.44], [-5.37, 0.26, 35.27], [-1.21, -3.14, 35.27], [-2.87, 1.26, 35.09], [-7.76, -8.85, 33.42], [-6.11, 3.64, 33.16], [-8.77, 0.24, 33.2], [-6.51, 0.97, 32.92], [-3.12, 0.91, 31.25], [-6.84, -9.98, 31.29], [-5.4, 0.14, 30.98], [-6.93, 4.61, 30.84], [-6.58, 1.39, 29.23], [-2.09, -6.57, 28.77], [-5.74, 3.69, 28.99], [-7.6, -9.31, 28.95], [-8.9, -2.24, 50.28], [-11.18, -3.37, 49.45], [-1.67, -0.19, 49.37], [-11.95, -6.03, 49.83], [-8.61, -5.74, 47.96], [-8.14, -3.04, 47.82], [-3.96, -6.55, 47.79], [-4.24, -8.91, 47.54], [-11.83, -5.53, 45.85], [-1.91, 0.29, 45.67], [-3.28, -9.92, 45.65], [-9.31, -2.39, 45.51], [-4.47, -9.15, 43.76], [-10.91, -6.5, 43.59], [-6.74, -9.9, 43.59], [-8.4, -5.5, 43.42], [-9.09, -2.12, 41.68], [-3.3, -9.88, 41.51], [-1.9, 0.25, 41.51], [-3.77, -12.53, 41.34], [-8.62, -5.77, 39.6], [-6.76, -9.88, 39.43], [-10.89, -6.52, 39.43], [-4.25, -8.88, 39.26], [-11.86, -5.5, 37.52], [-1.91, 0.26, 37.35], [-3.28, -9.89, 37.35], [-9.31, -2.39, 37.18], [-4.47, -9.15, 35.44], [-10.91, -6.5, 35.27], [-6.74, -9.9, 35.27], [-8.4, -5.5, 35.09], [-9.09, -2.11, 33.38], [-3.24, -10.0, 33.29], [-1.91, 0.2, 33.17], [-12.07, -5.84, 32.94], [-8.54, -5.8, 31.15], [-8.18, -3.13, 31.11], [-10.8, -6.58, 31.06], [-4.36, -8.82, 31.17], [-11.91, -5.41, 29.22], [-2.2, -0.01, 28.96], [-2.93, -9.88, 29.75], [-9.38, -2.29, 28.8], [-1.98, -2.24, 50.28], [-4.26, -3.37, 49.45], [-7.2, -6.95, 49.37], [-5.04, -6.03, 49.83], [-1.69, -5.74, 47.96], [-1.22, -3.04, 47.82], [-5.34, 0.22, 47.79], [-5.62, -2.15, 47.54], [-4.92, -5.53, 45.85], [-7.44, -6.47, 45.67], [-4.66, -3.16, 45.65], [-2.39, -2.39, 45.51], [-5.85, -2.39, 43.76], [-3.99, -6.5, 43.59], [-8.12, -3.14, 43.59], [-9.78, 1.26, 43.42], [-2.17, -2.12, 41.68], [-4.68, -3.12, 41.51], [-7.43, -6.51, 41.51], [-5.16, -5.77, 41.34], [-1.7, -5.77, 39.6], [-8.14, -3.12, 39.43], [-3.97, -6.52, 39.43], [-5.63, -2.12, 39.26], [-4.94, -5.5, 37.52], [-7.45, -6.5, 37.35], [-4.66, -3.13, 37.35], [-2.39, -2.39, 37.18], [-5.85, -2.39, 35.44], [-3.99, -6.5, 35.27], [-8.12, -3.14, 35.27], [-9.78, 1.26, 35.09], [-2.11, -2.15, 33.32], [-4.63, -3.05, 33.2], [-7.47, -6.49, 33.16], [-5.24, -5.69, 33.16], [-9.97, 0.97, 31.34], [-1.16, -3.15, 31.04], [-3.94, -6.44, 31.4], [-5.7, -2.21, 30.96], [-4.66, -5.66, 29.35], [-7.07, -6.76, 29.01], [-4.73, -3.25, 29.06], [-2.48, -2.58, 28.88]], "largest_force_eV_per_A": 0.026}, "notes_on_the_results": {"warnings": ["The joined cell has rearranged, moving an atom of Cd in CdSiAs₂ by 1.6 Å, and another search could end elsewhere."]}, "run_times": ["structure search with the learned potential PET-MAD and D3 (252 atoms): 405 s on 16 vCPUs (AMD EPYC).", "r²SCAN+rVV10 potentials and edges of a bulk crystal in our DFT code, 2 runs (4 to 8 atoms): 5 to 9 s each on 16 vCPUs (Intel Xeon).", "HSE06 band edges of a bulk crystal in our DFT code, 2 runs (4 to 8 atoms): 12 to 23 s each on 16 vCPUs (AMD EPYC, Intel Xeon).", "r²SCAN+rVV10 relaxation of a slab in our DFT code, 4 runs (120 to 252 atoms): 92 to 3,748 s each on 16 vCPUs (AMD EPYC, Intel Xeon).", "r²SCAN+rVV10 single point of a slab in our DFT code, 3 runs (120 to 252 atoms): 165 to 412 s each on 16 vCPUs (AMD EPYC)."]}